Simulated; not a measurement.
{"step": "Ta(CH3CH(CH2)CH3)F4* + H* → TaF4* + CH3CH(CH3)CH3*", "abbreviations": {"CH3CH(CH2)CH3": "isobutyl, C4H9"}, "face": "Al₃Ta(110)", "method": "r²SCAN+rVV10 single points in two plane-wave PAW programs, our DFT code and VASP 6.6.1 (at 600 eV, mostly on its GW or hard potentials, with real-space projectors and from a rough start in RPBE), on a saddle and the minima on its two sides, as rev-vdW-DF2 made them from a learned potential's path. They share the slab of 84 atoms, the k-mesh and the smearing. Both values are without spin, so that they can be compared. rev-vdW-DF2 found no moment at the saddle, though r²SCAN may have a lower, magnetic state. The minima needn't be the lowest states of the reactants and products, and a star marks what is adsorbed. This tests the programs, and says nothing of the functional's own error.", "bonded": {"before": "Ta to 4 Al and 1 Ta; F to 1 Al (×3); H to 1 Al", "top": "Ta to 4 Al and 1 Ta; F to 1 Al (×3)", "after": "Ta to 4 Al and 1 Ta; F to 1 Al (×4)"}, "top_above_the_minimum_before_it_eV": {"our DFT code": 0.753, "VASP": 0.754, "difference": "0.001 eV, 0.1% of their mean size"}, "top_above_the_minimum_after_it_eV": {"our DFT code": 0.984, "VASP": 0.974, "difference": "0.010 eV, 1.0% of their mean size"}, "run_times": ["r²SCAN+rVV10 single point on a slab in our DFT code, with a search for lower electronic states, 3 runs (103 atoms): 152 to 452 s each on 16 vCPUs (AMD EPYC, Intel Xeon)."]}